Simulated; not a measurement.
{"formula": "LaNiAuGe2", "space_group": "P4/nmm", "property": "Bader charges", "method": {"name": "r²SCAN, with Bader's analysis of the density", "program": "our DFT code", "known_error": "In our tests on over 100 crystals, our DFT code's and VASP's mean charges of an element differed by 0.01 e in the median, and by about 0.3 e at most, in perchlorates, where our DFT code's match a calculation with all the electrons."}, "notes": ["Sites are numbered by element in the order of the structure's list, and are given only where an element's atoms differ by 0.05 e or more.", "A Bader charge is not an oxidation state: in a salt it's usually smaller, and in an alloy it also counts how the atoms share the space.", "Our own script averages the atoms' charges, and gives any maximum of the density on a bond between two like atoms of a non-metal or metalloid to those atoms.", "Electrons between the atoms, as in an electride, count as an atom's unless the density has a maximum there.", "The values leave out spin–orbit coupling."], "structure": {"origin_choice": 2, "cell": {"a": 4.325, "c": 10.013}, "sites": [["La", "2c", 0.25, 0.25, 0.2617], ["Ni", "2c", 0.25, 0.25, 0.6087], ["Au", "2a", 0.75, 0.25, 0], ["Ge", "2b", 0.75, 0.25, 0.5], ["Ge", "2c", 0.25, 0.25, 0.8432]], "relaxed_in": "r²SCAN", "starting_structure": "a guess, made by putting other elements into another crystal's structure, and relaxing or resizing it with learned potentials"}, "values": {"mean_charges_e": {"La": 1.57, "Ni": -0.46, "Au": -0.67, "Ge": -0.22}, "charges_of_unlike_sites_e": {"Ge1": -0.29, "Ge2": -0.15}, "mean_basin_volumes_Å3": {"La": 21.0, "Ni": 14.7, "Au": 21.8, "Ge": 18.1}}, "ground_state": {"method": "r²SCAN", "program": "our DFT code", "energy_above_hull_meV_per_atom": 0, "magnetic_order": "none"}, "run_times": {"this_property": ["Our DFT code, r²SCAN single point with Bader charges (10 atoms, 486 k-points): 36 s on 4 vCPUs (AMD EPYC)."]}}